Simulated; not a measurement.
{"property": "nucleation of a metal on a surface: a small cluster, flat against heaped", "metal": "Mo", "atoms": 4, "substrate": "Si(111), with one CH₃ on each top Si atom", "series": ["Mo clusters on Si(111), with one CH₃ on each top Si atom, by the number of atoms", "Clusters of 4 atoms on Si(111), with one CH₃ on each top Si atom, by the metal", "Clusters of 4 Mo atoms, by the substrate"], "slab": "The slab was cut from the bulk crystal, with 3 bilayers and an H-capped back. The lowest bilayer and its H are held. Its cell has 99 atoms. A cluster on top may be only metastable, and bindings can't be compared between metals here.", "method": "Plane-wave PAW DFT, with a dipole correction, a 2×2 k-mesh and 0.03 eV of Gaussian smearing, from which the energies are extrapolated to none. r²SCAN+rVV10 (cutoff 510 eV) chose the structures. PBEsol (510 eV) and rev-vdW-DF2 (510 eV) relaxed those again wherever they give a value, with no wider search. All are on r²SCAN+rVV10's lattice. HSE06+D3(BJ) (510 eV) gives single points on r²SCAN+rVV10's structures. In the DFT code each final energy had a search for lower electronic states with collinear spins, which doesn't try every magnetic order. There is no spin–orbit, zero-point or thermal term, and no vibrations were calculated. The free atom is in each method's lowest state, which needn't be the real atom's.", "search": "The learned potentials PET-MAD-S v1.6.0 and PET-OMat-S v1.0.0 (with D3) and a third one relaxed 522 random, grown and altered starts, some of them as deep as the lone adatom, and any that split or came within 4.3 Å of its periodic image was dropped. r²SCAN+rVV10 at 450 eV on a 1×1 k-mesh shifted off Γ began to relax 21 of their low structures, and went on with 12, of which 6 had the full settings. A potential also chose some of the relaxations' steps, but every structure here ends on DFT's own forces (at most 0.06 eV/Å, or 0.08 in the other relaxed methods).", "definitions": "A cluster is heaped if an atom sits on top of others, or stands over 1.2 Å above one and clearly further from the slab, so an upright one counts. Any other is called flat, and can be tilted, puckered or even three-dimensional. Either may be a saddle. One under which a bond of the slab has parted counts apart, as reacted. Reactions, alloying and defects weren't searched for. But for their difference, the energies are of the lower of flat and heaped, and a positive binding is a gain.", "known_errors": "This method missed our own marks against measurements. In r²SCAN+rVV10, dimers' binding on metals had a median error of 47% (0.09 eV; always guessing the measured median gives 34%), too strong in 6 of 14, with the right sign in 10 of 11 changes over 0.1 eV. Lone atoms' binding, nearly all on metals, had a median error of 26% (0.53 eV; always guessing the measured median gives 15%), too strong in 21 of 26, with the right sign in 48 of 62 changes over 0.1 eV. Whether the flat cluster of six is the lower gave the observed wetting in 50 of 59 pairs, and wrongly said 'wets' in 9 and 'does not wet' in 0, while guessing that metals alone are wetted gets 50. No nitride, silica or passivated face was among these. A search of twice the effort from another seed, on 25 random pairs of this sort, ended over 0.1 eV lower for 8 of 129 structures and as much higher for 1 (by at most 1.2 eV, or 11% of that one's binding against free atoms). It found 6 forms that the first hadn't, and missed 3. With a denser mesh (and a metal one layer thicker) or a wider sheet, the binding per atom of 12 clusters of four against free atoms moved by at most 0.09 eV (2%). Heaped less flat moved by at most 0.11 eV (10% of its mean size), but for one case whose new search missed the lowest heap, by 2.0 eV.", "doubts": ["Some of these results are doubtful; see the notes after them."], "reacted_over_the_lowest_intact_in_r²SCAN+rVV10_eV": -5.39, "structures_in_r²SCAN+rVV10": {"surface_cell_ang": [[11.53, 0.0], [-5.77, 9.99]], "flat": {"shape": "planar", "raised_atoms": 0, "distances_between_neighbours_ang": [2.25, 2.25, 2.25, 2.25, 2.75], "each_atom's_nearest_in_the_slab_ang": ["H 2.41, H 2.76", "H 2.50, H 2.57, C 2.82", "H 3.01, H 3.34, H 3.44", "H 3.04, H 3.41, H 3.44"], "heights_over_the_clean_slab's_highest_atom_but_H_ang": [2.75, 2.75, 3.31, 3.28], "largest_move_of_a_slab_atom_but_H_ang": 0.08, "bader_charge_e": 0.15, "atoms'_Hirshfeld_moments_muB": [1.4, 1.4, -1.4, -1.4], "moment_of_the_cell_muB": 0.0, "highest_filled_and_lowest_empty_level_on_the_mesh_from_the_vacuum_eV": [-3.81, -3.55], "binding_within_the_cluster_lifted_off_and_frozen_eV": 7.48, "binding_of_that_frozen_cluster_to_the_slab_eV": 0.82, "distance_to_its_periodic_image_ang": 8.7, "atoms_from_its_middle_ang": ["Mo 0.70 -1.18 -0.27", "Mo -0.70 1.19 -0.27", "Mo 1.46 0.86 0.29", "Mo -1.46 -0.87 0.25"], "nearest_slab_atoms_ang": ["H 0.65 -0.75 -2.64", "H 0.02 1.64 -2.63", "H -1.62 0.91 -2.65", "H 0.38 -2.52 -2.67", "C -1.00 1.74 -3.02", "C 1.02 -1.71 -3.03", "H 2.05 -1.86 -2.70", "H -1.42 2.69 -2.70", "H 2.25 0.94 -2.61", "H -1.91 -1.77 -2.61"]}, "heaped": {"shape": "three-dimensional", "raised_atoms": 2, "distances_between_neighbours_ang": [2.06, 2.09, 2.66, 2.66, 2.68, 2.69], "each_atom's_nearest_in_the_slab_ang": ["H 2.10, C 2.60", "H 4.22", "H 2.26, H 2.29, C 2.60", "H 4.51"], "heights_over_the_clean_slab's_highest_atom_but_H_ang": [2.36, 4.48, 2.36, 4.69], "largest_move_of_a_slab_atom_but_H_ang": 0.13, "bader_charge_e": 0.19, "atoms'_Hirshfeld_moments_muB": [-0.9, -1.0, 0.9, 1.0], "moment_of_the_cell_muB": 0.0, "highest_filled_and_lowest_empty_level_on_the_mesh_from_the_vacuum_eV": [-3.45, -3.34], "binding_within_the_cluster_lifted_off_and_frozen_eV": 7.49, "binding_of_that_frozen_cluster_to_the_slab_eV": 1.06, "distance_to_its_periodic_image_ang": 9.4, "atoms_from_its_middle_ang": ["Mo -0.41 0.96 -1.11", "Mo -0.98 -0.58 1.01", "Mo 0.61 -0.86 -1.11", "Mo 0.78 0.47 1.22"], "nearest_slab_atoms_ang": ["H -0.05 1.08 -3.18", "H 1.63 -0.71 -3.11", "H 0.19 -1.81 -3.15", "H -1.77 1.68 -3.14", "C -0.76 1.88 -3.52", "C 1.23 -1.67 -3.50", "H -0.42 2.86 -3.18", "H 1.85 -2.50 -3.17", "H -2.22 -0.70 -3.03", "H 2.15 1.54 -3.03"]}, "reacted": {"shape": "three-dimensional", "distances_between_neighbours_ang": [2.48, 2.49, 2.53, 3.0, 3.09], "each_atom's_nearest_in_the_slab_ang": ["H 2.16, Si 2.45, Si 2.45, Si 2.61, Si 2.64, Si 2.69, Si 2.70, C 2.75", "H 2.09, Si 2.41, Si 2.52, Si 2.57, Si 2.58, C 2.59, Si 2.66", "C 2.23, Si 2.47, Si 2.51, Si 2.56"], "heights_over_the_clean_slab's_highest_atom_but_H_ang": [-1.33, -0.11, -1.26, -1.13], "slab_bonds_parted": {"C–Si": 1, "Si–Si": 6}, "largest_move_of_a_slab_atom_but_H_ang": 2.5, "atoms'_Hirshfeld_moments_muB": [0.1, 0.8, 0.1, 0.1], "moment_of_the_cell_muB": 1.5, "work_function_eV": 3.31, "distance_to_its_periodic_image_ang": 8.0, "atoms_from_its_middle_ang": ["Mo -0.05 -2.17 -0.37", "Mo -1.11 -0.23 0.85", "Mo 1.57 0.46 -0.31", "Mo -0.42 1.94 -0.17"], "nearest_slab_atoms_ang": ["H -2.52 -1.02 2.11", "H 2.72 1.05 1.34", "H -0.13 -3.52 1.30", "C -0.84 1.99 2.01", "H -1.10 1.11 2.65", "Si 1.15 -1.10 1.48", "Si 1.41 -1.27 -2.12", "Si -2.62 -1.61 -0.50", "Si -0.55 0.01 -1.71", "Si -2.15 2.86 -1.73", "C -3.21 -1.55 1.36", "Si 1.41 2.85 -1.71", "Si 3.54 1.94 -1.04", "C 3.46 1.79 0.87", "Si 3.58 -0.31 -1.87", "Si 1.68 -3.71 -1.74", "Si -0.27 -4.80 -0.97", "C -0.21 -4.58 0.93", "H -1.65 2.71 2.17", "H 0.06 2.38 2.51", "H -3.37 1.56 1.44", "Si -2.25 -3.69 -1.65", "H 1.01 4.18 1.36", "H -4.17 -1.05 1.48", "H 3.21 2.75 1.33", "H -3.25 -2.54 1.80", "H 4.42 1.43 1.25"]}}, "lone_adatom": {"in_r²SCAN+rVV10": {"each_atom's_nearest_in_the_slab_ang": ["H 2.06, H 2.06, H 2.07, Si 2.42, Si 2.42, Si 2.42, C 2.55, C 2.55"], "heights_over_the_clean_slab's_highest_atom_but_H_ang": [-1.18], "largest_move_of_a_slab_atom_but_H_ang": 0.1, "atoms'_Hirshfeld_moments_muB": [0.0], "moment_of_the_cell_muB": 0.0, "highest_filled_and_lowest_empty_level_on_the_mesh_from_the_vacuum_eV": [-3.22, -2.55]}}, "free_atom's_unpaired_electrons": {"r²SCAN+rVV10": 6.0}, "bulk_metal_cohesive_energy_eV": {"r²SCAN+rVV10": 5.99}, "clean_slab_in_r²SCAN+rVV10": {"band_edges_from_the_vacuum_on_a_3x3_mesh_through_Gamma_eV": [-3.96, -2.72]}, "other_runs": "Those of the lone adatom, the clean slab and the other references are in this pair's record of two atoms, and each smaller cluster's in its own.", "notes_on_the_results": {"doubts": ["The lone adatom lies 1.2 Å below the slab's highest atom but H, and so in the surface or a hollow of it.", "With 2, 3 and 4 Mo a reacted structure lies lower in r²SCAN+rVV10, so the intact ones that the energies use are only metastable."]}, "run_times": ["relaxations with a learned potential, and not DFT, 5 runs (103 atoms): 1 to 26 s each on one shared H100.", "search for a cluster's structures on the learned potential PET-MAD-S v1.6.0 (103 atoms): 1,218 s on 8 vCPUs (AMD EPYC).", "search for a cluster's structures on the learned potential PET-OMat-S v1.0.0 (103 atoms): 1,081 s on 8 vCPUs (AMD EPYC).", "r²SCAN+rVV10 points of a first look at a cluster, in the DFT code, 5 runs (103 atoms): 206 to 364 s each on 8 vCPUs (AMD EPYC).", "r²SCAN+rVV10 points of a first look at a cluster (first steps chosen on PET-MAD-S v1.6.0, corrected to them), in the DFT code, 7 runs (103 atoms): 173 to 587 s each on 8 vCPUs (AMD EPYC, Intel Xeon).", "r²SCAN+rVV10 points of a first look at a cluster (first steps chosen on PET-OMat-S v1.0.0, corrected to them), in the DFT code, 8 runs (103 atoms): 190 to 869 s each on 8 vCPUs (AMD EPYC, Intel Xeon).", "r²SCAN+rVV10 points that relax a cluster (first steps chosen on PET-OMat-S v1.0.0, corrected to them), in the DFT code, 4 runs (103 atoms): 182 to 944 s each on 8 vCPUs (AMD EPYC, Intel Xeon).", "r²SCAN+rVV10 points that relax a cluster (first steps chosen on PET-MAD-S v1.6.0, corrected to them), in the DFT code, 3 runs (103 atoms): 160 to 312 s each on 8 vCPUs (AMD EPYC).", "r²SCAN+rVV10 points that relax a cluster, in the DFT code, 4 runs (103 atoms): 250 to 542 s each on 8 vCPUs (Intel Xeon).", "r²SCAN+rVV10 points that relax a cluster, with the search for lower states (first steps chosen on PET-OMat-S v1.0.0, corrected to them), in the DFT code, 3 runs (103 atoms): 307 to 890 s each on 16 vCPUs (AMD EPYC, Intel Xeon).", "r²SCAN+rVV10 points that relax a cluster, with the search for lower states (first steps chosen on PET-MAD-S v1.6.0, corrected to them), in the DFT code, 2 runs (103 atoms): 472 to 633 s each on 16 vCPUs (AMD EPYC).", "r²SCAN+rVV10 points that relax a cluster, with the search for lower states, in the DFT code (103 atoms): 440 s on 16 vCPUs (AMD EPYC).", "search for a cluster's structures at the lone adatom's depth, on the learned potential PET-MAD-S v1.6.0, 2 runs (103 atoms): 303 to 479 s each on 16 vCPUs (AMD EPYC).", "search for a cluster's structures at the lone adatom's depth, on the learned potential PET-OMat-S v1.0.0, 2 runs (103 atoms): 285 to 325 s each on 16 vCPUs (AMD EPYC).", "r²SCAN+rVV10 points of a first look at a cluster (first steps chosen on PET-OMat-S v1.0.0, corrected to them), in the DFT code (103 atoms): 23 s on one H100.", "r²SCAN+rVV10 points that relax a cluster (first steps chosen on PET-OMat-S v1.0.0, corrected to them), in the DFT code (103 atoms): 36 s on one H100.", "PBEsol points that relax a cluster, with the search for lower states (first steps chosen on PET-OMat-S v1.0.0, corrected to them), in the DFT code (103 atoms): 781 s on 16 vCPUs (AMD EPYC).", "rev-vdW-DF2 points that relax a cluster, with the search for lower states (first steps chosen on PET-OMat-S v1.0.0, corrected to them), in the DFT code (103 atoms): 760 s on 16 vCPUs (Intel Xeon).", "HSE06+D3(BJ) single point of a cluster on its slab, with the search for lower states, in the DFT code, 2 runs (103 atoms): 62 to 78 s each on one H200.", "r²SCAN+rVV10 single points of a cluster lifted off its slab, with the search for lower states, in the DFT code, 2 runs (4 atoms): 88 to 248 s each on 8 vCPUs (AMD EPYC).", "PBEsol points that relax a cluster, with the search for lower states, in the DFT code (103 atoms): 503 s on 16 vCPUs (AMD EPYC).", "rev-vdW-DF2 points that relax a cluster, with the search for lower states, in the DFT code (103 atoms): 362 s on 16 vCPUs (AMD EPYC)."]}